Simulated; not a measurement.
{"series": "Ordered monolayers: R = octyl; R–SO₃H → RSO₃* + ½ H₂", "what_changes": "the face", "about": "These values are gathered from the members' own records, and the series may have further members that aren't given here. A pair of members is compared in the methods that have both. The methods disagree on it if two put it in opposite orders, each by more than any stated margin, and it's otherwise too close to tell if one is within that margin. Signs are counted likewise. A percentage is null where the mean size is within the margin. Agreement between methods doesn't show that they're right.", "quantities": [{"quantity": "the energy of the equation, per molecule, in eV"}, {"quantity": "the change of work function, in eV", "methods_and_checks": ["Plane-wave PAW DFT in VASP 6.6.1, at 0 K with no vibrations. rev-vdW-DF2 relaxed the structures, and r²SCAN+rVV10, optB88-vdW and BEEF-vdW are single points on those. Each member's value is that of its density nearest to close packing, of up to three, leaving out any so crowded that a sparser layer is over 0.1 eV lower per molecule and lower even per area, and if possible any with an unbound molecule. Its note gives that density, which also moves its values. These calculations missed our marks against measured monolayers, as their changes of work function are off by 69 to 87%, mostly too negative, and their energies are unchecked. A second, harder search of 55 random layers found a packing over 0.1 eV lower for 3 of them, by up to 0.3 eV (16%). It moved their changes of work function, which depend strongly on the packing, by about 0.14 eV (12%) on average, and by up to 1.6 eV."], "members": [{"member": "bare Ag(111)", "note": "At 4.63 molecules per nm².", "rev-vdW-DF2": -1.07, "r²SCAN+rVV10": -1.0, "optB88-vdW": -1.08, "BEEF-vdW": -0.82}, {"member": "bare Al(111)", "note": "At 4.84 molecules per nm². This slab is thin: in single points with six more planes, three layers bound 0.05 to 0.14 eV (3 to 4%) more weakly, and their changes of work function were up to 0.1 eV (8%) more negative.", "rev-vdW-DF2": -1.96, "r²SCAN+rVV10": -2.09, "optB88-vdW": -1.92, "BEEF-vdW": -1.87}, {"member": "bare Au(111)", "note": "At 4.58 molecules per nm².", "rev-vdW-DF2": -1.51, "r²SCAN+rVV10": -1.36, "optB88-vdW": -1.46, "BEEF-vdW": -1.24}, {"member": "bare Co(0001)", "note": "At 4.76 molecules per nm².", "rev-vdW-DF2": -0.82, "r²SCAN+rVV10": -0.8, "optB88-vdW": -0.76, "BEEF-vdW": -0.61}, {"member": "bare Ir(111)", "note": "At 4.49 molecules per nm². ", "rev-vdW-DF2": -1.98, "r²SCAN+rVV10": -1.94, "optB88-vdW": -1.92, "BEEF-vdW": -1.78}, {"member": "bare Mo(110)", "note": "At 4.77 molecules per nm². ", "rev-vdW-DF2": -3.09, "r²SCAN+rVV10": -3.19, "optB88-vdW": -3.06, "BEEF-vdW": -2.91}, {"member": "bare Ni(111)", "note": "At 4.81 molecules per nm².", "rev-vdW-DF2": -0.65, "r²SCAN+rVV10": -0.51, "optB88-vdW": -0.59, "BEEF-vdW": -0.45}, {"member": "bare NiAl(110)", "note": "At 4.33 molecules per nm².", "rev-vdW-DF2": -1.43, "r²SCAN+rVV10": -1.52, "optB88-vdW": -1.4, "BEEF-vdW": -1.35}, {"member": "bare Pt(111)", "note": "At 5.00 molecules per nm². One of the face's Pt has moved by 1.0 Å under the layer, and the values include that change of the face.", "rev-vdW-DF2": -2.46, "r²SCAN+rVV10": -2.41, "optB88-vdW": -2.41, "BEEF-vdW": -2.23}, {"member": "bare Rh(111)", "note": "At 4.60 molecules per nm².", "rev-vdW-DF2": -1.5, "r²SCAN+rVV10": -1.4, "optB88-vdW": -1.46, "BEEF-vdW": -1.27}, {"member": "bare Ru(0001)", "note": "At 4.54 molecules per nm².", "rev-vdW-DF2": -3.04, "r²SCAN+rVV10": -3.02, "optB88-vdW": -2.98, "BEEF-vdW": -2.81}, {"member": "bare RuAl(110)", "note": "At 3.99 molecules per nm².", "rev-vdW-DF2": -0.67, "r²SCAN+rVV10": -0.59, "optB88-vdW": -0.6, "BEEF-vdW": -0.49}, {"member": "bare Ta(110)", "note": "At 4.35 molecules per nm². ", "rev-vdW-DF2": -3.45, "r²SCAN+rVV10": -3.71, "optB88-vdW": -3.41, "BEEF-vdW": -3.22}, {"member": "bare TiN(100)", "note": "At 4.48 molecules per nm².", "rev-vdW-DF2": 0.73, "r²SCAN+rVV10": 0.91, "optB88-vdW": 0.78, "BEEF-vdW": 0.89}, {"member": "bare W(110)", "note": "At 4.72 molecules per nm². ", "rev-vdW-DF2": -3.48, "r²SCAN+rVV10": -3.6, "optB88-vdW": -3.42, "BEEF-vdW": -3.35}], "agreement": {"margin": 0.3, "all methods": {"on_each_member's_sign": {"agree": 15, "disagree": 0}, "on_each_pair's_order": {"agree": 95, "disagree": 0, "too_close_to_tell": 10}}, "r²SCAN+rVV10 against rev-vdW-DF2": {"on_each_member's_sign": {"agree": 15, "disagree": 0}, "on_each_pair's_order": {"agree": 95, "disagree": 0, "too_close_to_tell": 10}, "mean_difference": 0.01, "mean_absolute_difference_as_percent_of_the_mean_size": 5.6, "mean_absolute_difference_in_changes_between_members_as_percent_of_their_mean_size": 10.3}, "optB88-vdW against rev-vdW-DF2": {"on_each_member's_sign": {"agree": 15, "disagree": 0}, "on_each_pair's_order": {"agree": 95, "disagree": 0, "too_close_to_tell": 10}, "mean_difference": 0.046, "mean_absolute_difference_as_percent_of_the_mean_size": 2.6, "mean_absolute_difference_in_changes_between_members_as_percent_of_their_mean_size": 1.5}, "BEEF-vdW against rev-vdW-DF2": {"on_each_member's_sign": {"agree": 15, "disagree": 0}, "on_each_pair's_order": {"agree": 95, "disagree": 0, "too_close_to_tell": 10}, "mean_difference": 0.191, "mean_absolute_difference_as_percent_of_the_mean_size": 10.3, "mean_absolute_difference_in_changes_between_members_as_percent_of_their_mean_size": 4.6}}}]}